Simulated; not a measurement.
{"formula": "FrAuBr3", "space_group": "I4/mmm", "property": "orbital make-up of the electronic states", "method": {"name": "r²SCAN+rVV10, with Löwdin's projections of the states", "program": "our DFT code", "known_error": "In our tests on 61 crystals, our DFT code and VASP agreed within 0.05 eV on a centre and 1 point on a share nine times in ten, but another choice of orbitals often changes a share by 10 to 60% of itself, and typically moves a centre by 0.1 eV, or by 0.3 for an early metal's d and 0.7 for a metal's p."}, "notes": ["Our DFT code projects the states on free atoms' orbitals, made orthogonal by Löwdin's method, and our own script averages over energy, so counts and shares are approximate.", "A shell's centre is the mean energy of the middle 80% of its filled states, over all its element's atoms, and its marks are the means around their 10% and 90% points. Its count includes its share of the bonds, so a formally empty shell has one too.", "Energies are from the valence-band top, and states are counted down to −12 eV, or −17 for Br 4p. A shell may have gaps between its marks, so its centre is a mean and needn't be a level. Weight in a distant band can pull a mark far out, and the centre too.", "The shares of the highest filled and the lowest empty state are means over any states that are degenerate with them. Those within 0.3 eV can differ, since a flatter band nearby can outweigh that state.", "The rest of the states lies in shells that aren't named, such as most elements' outer s, or in no orbital, as between the atoms. Most metals' empty p shells aren't projected on, so their neighbours' counts and shares take in part of that weight.", "These states are calculated without spin–orbit coupling, which would split Au 5d and Br 4p.", "The remaining notes are on the crystal's structure and ground state.", "Nearly all the compounds of Fr from which the hull is built are copies of like elements' compounds, so a missing competing phase is likelier than usual."], "caution": "The crystal's structure or ground state is in some doubt; see the notes after the results.", "values": {"filled_shells": {"Au 5d": {"electrons_per_atom": 9.4, "centre_eV": -3.42, "lower_mark_eV": -5.3, "upper_mark_eV": -1.3}, "Br 4p": {"electrons_per_atom": 5.5, "centre_eV": -2.27, "lower_mark_eV": -5.0, "upper_mark_eV": -1.0}}, "shares_within_0.3_eV_of_the_valence_band_top_percent": {"Br 4p": 49, "Au 5d": 31, "the rest": 20}, "shares_within_0.3_eV_of_the_conduction_band_bottom_percent": {"Br 4p": 64, "Au 5d": 31, "the rest": 5}, "shares_of_the_highest_filled_state_percent": {"Br 4p": 49, "Au 5d": 32, "the rest": 19}, "shares_of_the_lowest_empty_state_percent": {"Br 4p": 66, "Au 5d": 29, "the rest": 5}}, "structure": {"cell": {"a": 7.726, "c": 11.339}, "sites": [["Fr", "4d", 0, 0.5, 0.25], ["Au", "2a", 0, 0, 0], ["Au", "2b", 0, 0, 0.5], ["Br", "4e", 0, 0, 0.2156], ["Br", "8h", 0.272, 0.272, 0]], "relaxed_in": "r²SCAN+rVV10", "starting_structure": "a guess, made by putting other elements into another crystal's structure, with its cell estimated from like compounds, by learned potentials and a fit to DFT's volumes"}, "ground_state": {"method": "r²SCAN+rVV10", "program": "our DFT code", "energy_above_hull_meV_per_atom": 0, "magnetic_order": "none"}, "notes_on_the_results": {"notes": ["The remaining notes are on the crystal's structure and ground state.", "The crystal's relaxation began in space group C2/m with 10 atoms in the primitive cell, and ended within 0.03 Å of the higher symmetry of space group I4/mmm.", "In our tests on compounds of Rh, Ir, Pd, Pt or Au with oxygen or a halogen, so narrow a gap in r²SCAN+rVV10 was typically 45 to 65% narrower than HSE06's, which may itself be too wide."]}, "run_times": {"this_property": ["Our DFT code, r²SCAN+rVV10 single point with density of states (10 atoms, 5×5×5 k-mesh, 900-point k-mesh for the density of states): 87 s on 16 vCPUs (Intel Xeon)."]}}